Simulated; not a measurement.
{"formula": "Sr2Ni3N2", "space_group": "Cmce", "property": "orbital make-up of the electronic states", "method": {"name": "r²SCAN, with Löwdin's projections of the states", "program": "our DFT code", "known_error": "In our tests on 61 crystals, our DFT code and VASP agreed within 0.05 eV on a centre and 1 point on a share nine times in ten, but another choice of orbitals often changes a share by 10 to 60% of itself, and typically moves a centre by 0.1 eV, or by 0.3 for an early metal's d and 0.7 for a metal's p."}, "notes": ["Our DFT code projects the states on free atoms' orbitals, made orthogonal by Löwdin's method, and our own script averages over energy, so counts and shares are approximate.", "A shell's centre is the mean energy of the middle 80% of its filled states, over all its element's atoms, and its marks are the means around their 10% and 90% points. Its count includes its share of the bonds, so a formally empty shell has one too.", "What a shell has below the lowest energy that is counted, as in the 2s bands of N, O and F, is left out, so its count can be short.", "Energies are from the Fermi level, and states are counted down to −12 eV. A shell may have gaps between its marks, so its centre is a mean and needn't be a level. Weight in a distant band can pull a mark far out, and the centre too.", "Densities of states are of both spins, and are converged to about 5%, except beside narrow peaks and in dips. Those at the Fermi level are averaged over about 0.1 eV, so beside a steep edge they take in its tail.", "The rest of the states lies in shells that aren't named, such as most elements' outer s, or in no orbital, as between the atoms. Most metals' empty p shells aren't projected on, so their neighbours' counts and shares take in part of that weight.", "The empty d shell of Sr is projected on for the shares, and not for the counts.", "The d shell of Sr is wide enough to take in part of the neighbours' states, so its weight at the Fermi level can be too high.", "The remaining notes are on the crystal's structure and ground state.", "r²SCAN can give a metal moments that are too large, or that the real one lacks, and can choose the wrong order."], "caution": "The crystal's structure or ground state is in some doubt; see the notes after the results.", "values": {"filled_shells": {"Ni 3d": {"electrons_per_atom": 8.7, "centre_eV": -1.97, "lower_mark_eV": -4.4, "upper_mark_eV": -0.8}, "N 2p": {"electrons_per_atom": 4.5, "centre_eV": -4.75, "lower_mark_eV": -6.6, "upper_mark_eV": -1.5}}, "states_at_the_fermi_level_per_eV_per_atom": 0.37, "mean_states_per_eV_per_atom_in_ranges_from_the_fermi_level": {"−1.5 to 0 eV": 0.94, "−0.3 to 0 eV": 0.51, "0 to 0.3 eV": 0.27, "0 to 1.5 eV": 0.43}, "shares_at_the_fermi_level_percent": {"Ni 3d": 58, "N 2p": 21, "Sr 4d": 14, "the rest": 7}, "states_at_the_fermi_level_per_eV_per_atom_of_its_element": {"Sr 4d": 0.18, "Ni 3d": 0.51, "N 2p": 0.28}}, "structure": {"cell": {"a": 7.092, "b": 9.673, "c": 7.078}, "sites": [["Sr", "8f", 0, 0.1703, 0.4074], ["Ni", "4a", 0, 0, 0], ["Ni", "8e", 0.25, 0.422, 0.25], ["N", "8f", 0, 0.0743, 0.7574]], "relaxed_in": "r²SCAN", "starting_structure": "a guess, made by putting other elements into another crystal's structure, and relaxing or resizing it with learned potentials"}, "ground_state": {"method": "r²SCAN", "program": "our DFT code", "energy_above_hull_meV_per_atom": 22, "magnetic_order": "antiferromagnetic", "kind_of_order_is_decided_in_this_method": false}, "notes_on_the_results": {"notes": ["Within 1.5 eV of the Fermi level the density of states, per eV and atom and averaged over about 0.1 eV, is highest (2.17) at the lower end of that range. Within 1.5 eV of the Fermi level it is lowest (0.17) at +0.35 eV.", "The remaining notes are on the crystal's structure and ground state.", "The crystal's relaxation began in space group Aea2 with 14 atoms in the primitive cell, and ended within 0.03 Å of the higher symmetry of space group Cmce.", "The magnetic order is undecided, since the lowest states are too close to rank with confidence.", "Without a U, r²SCAN may turn an insulating nitride with moments into a metal: in our tests HSE06 opened a gap of over 0.3 eV in 12 of 40 such metals."]}, "run_times": {"this_property": ["Our DFT code, r²SCAN single point with density of states, 2 runs (28 atoms, 100 k-points, 700-point k-mesh for the density of states, spin-polarised): 2.8 to 3.1 min each on 16 vCPUs (AMD EPYC).", "Of these, the runs added for the analysis of the shells (methods run: r²SCAN) used 45 vCPU-minutes.", "Of these, the runs added for the analysis of the Fermi level (methods run: r²SCAN) used 50 vCPU-minutes.", "A calculation may also rest on runs that weren't added for it."]}}